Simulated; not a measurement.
{"formula": "FrKH2", "space_group": "R-3m", "property": "orbital make-up of the electronic states", "method": {"name": "r²SCAN+rVV10, with Löwdin's projections of the states", "program": "our DFT code", "known_error": "In our tests on 61 crystals, our DFT code and VASP agreed within 0.05 eV on a centre and 1 point on a share nine times in ten, but another choice of orbitals often changes a share by 10 to 60% of itself, and typically moves a centre by 0.1 eV, or by 0.3 for an early metal's d and 0.7 for a metal's p."}, "notes": ["Our DFT code projects the states on free atoms' orbitals, made orthogonal by Löwdin's method, and our own script averages over energy, so counts and shares are approximate.", "A shell's centre is the mean energy of the middle 80% of its filled states, over all its element's atoms, and its marks are the means around their 10% and 90% points. Its count includes its share of the bonds, so a formally empty shell has one too.", "Energies are from the valence-band top, and states are counted down to −12 eV, or −17 for K 3p. A shell may have gaps between its marks, so its centre is a mean and needn't be a level. Weight in a distant band can pull a mark far out, and the centre too.", "The shares of the highest filled and the lowest empty state are means over any states that are degenerate with them. Those within 0.3 eV can differ, since a flatter band nearby can outweigh that state.", "The values leave out spin–orbit coupling.", "The remaining notes are on the crystal's structure and ground state.", "Nearly all the compounds of Fr from which the hull is built are copies of like elements' compounds, so a missing competing phase is likelier than usual.", "The gap in r²SCAN+rVV10 is typically 20 to 30% too narrow, by our tests."], "caution": "Some of these results are doubtful; see the notes after them.", "structure": {"cell": {"a": 4.228, "c": 21.177}, "sites": [["Fr", "3a", 0, 0, 0], ["K", "3b", 0, 0, 0.5], ["H", "6c", 0, 0, 0.2388]], "relaxed_in": "r²SCAN+rVV10", "starting_structure": "a guess, made by putting other elements into another crystal's structure, with its cell estimated from like compounds, by learned potentials and a fit to DFT's volumes"}, "values": {"filled_shells": {"K 3p": {"electrons_per_atom": 6.0, "centre_eV": -13.39, "lower_mark_eV": -13.5, "upper_mark_eV": -13.3}, "H 1s": {"electrons_per_atom": 1.6, "centre_eV": -0.75, "lower_mark_eV": -1.3, "upper_mark_eV": -0.4}}, "shares_within_0.3_eV_of_the_valence_band_top_percent": {"H 1s": 89, "the rest": 11}, "shares_within_0.3_eV_of_the_conduction_band_bottom_percent": {"H 1s": 3, "the rest": 97}, "shares_of_the_highest_filled_state_percent": {"H 1s": 92, "the rest": 8}, "shares_of_the_lowest_empty_state_percent": {"the rest": 100}}, "ground_state": {"method": "r²SCAN+rVV10", "program": "our DFT code", "energy_above_hull_meV_per_atom": 23, "magnetic_order": "none"}, "notes_on_the_results": {"notes": ["The highest energy at which K 3p holds most of the states is −13.28 eV, and the next band begins 4.80 eV above that.", "The rest of the states lies in shells that aren't named, such as most elements' outer s, or in no orbital, as between the atoms. At the conduction-band bottom it is so large that the named shells are a poor description. Most metals' empty p shells aren't projected on, so their neighbours' counts and shares take in part of that weight."]}, "run_times": {"this_property": ["Our DFT code, r²SCAN+rVV10 single point with density of states (4 atoms, 7×7×7 k-mesh, 15×15×15 k-mesh for the density of states): 7 s on 16 vCPUs (Intel Xeon)."]}}